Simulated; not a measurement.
{"material": "R-3 MgPSe₃(0001) on F-43m GaSb(110)", "family": "junctions of semiconductors and insulators", "design": {"substrate": "GaSb", "film": "MgPSe3", "fit": 1}, "method": "One abrupt interface between two stoichiometric slabs in vacuum, at 0 K, with the film strained to the substrate. Indices are on the axes of each space group's standard setting. Each crystal was relaxed beforehand in r²SCAN+rVV10 in VASP. The learned potential PET-MAD ranked its faces and endings, and with D3 chose the arrangement, and but for magnetic metals and some other magnets set the film's thinning and inner displacements and each slab's far face, which DFT holds as they are. r²SCAN+rVV10 in our DFT code (PAW, 480 eV, dipole correction) relaxed up to 6 Å on each side of the interface, and the same atoms of each slab alone, for up to three pairs of endings. The values are those of the pair with the highest work of separation less the cost of its two cuts, which is the potential's less what the bare slabs gain in DFT. Band edges are those of the unstrained bulk crystals in HSE06, plus any spin–orbit shift from r²SCAN in VASP, lined up by the atoms' potentials in each slab's middle, and followed to the interface along any field there.", "check_against_measurements": {"summary": "The valence offsets were compared with published measurements on 103 pairs, whatever face was measured, and the conduction offsets on 40, many of them derived from measured gaps. They were 0.91 and 0.93 eV off (root mean square). Half of the valence offsets were within 0.38 eV, but 19 missed by over 1 eV, and the worst by 3.9 eV. Sorted afterwards, those with a face that is said to be made neutral by a partly filled plane, or with a warning of a field, did no better than predicting no change, and those with a gap of over 6 eV were about 1.2 eV off. The work and the dipole are unchecked. About a fifth of the library was added after this comparison: most of its magnets, ordered alloys and semimetals, every crystal of over 24 atoms, and those with Pr, Nd or a noble gas.", "properties": {"valence offset": {"bar": "missed, with a mean error in a change of 0.92 eV, against a bar of 0.35 and 1.76 for predicting no change", "least_change_taken_as_resolved": "0.95 eV"}, "conduction offset": {"bar": "missed, with a mean error in a change of 0.70 eV, against a bar of 0.35 and 1.42 for predicting no change", "least_change_taken_as_resolved": "0.95 eV"}}}, "known_limit": "Our DFT code often warns that a k-mesh, which is shifted off Γ, lacks the crystal's symmetry. For 107 bulk crystals with that warning, the HSE06 gaps were within 0.1 eV of VASP's. Its effect on the slabs is untested.", "warnings": ["Nothing tests how far the two crystals would react in time, or whether this interface could be grown. Other faces, endings or oxygen contents can give very different values."], "substrate": {"formula": "GaSb", "space_group": "F-43m", "lattice_lengths_A": [6.11, 6.11, 6.11], "face": "(110)", "cells_in_the_ending": 1, "outer_planes_before_relaxing": "GaSb, GaSb at 2.2 Å", "on_the_relaxed_bare_face": "each element's outermost atom lies at a depth of 0.0 Å for Sb and 0.8 Å for Ga", "hse06_gap_eV": 0.61, "r2scan_rvv10_gap_without_spin_orbit_coupling_eV": 0.49, "spin_orbit_coupling_included": true, "bare_ionisation_energy_eV": 4.56, "bare_electron_affinity_eV": 3.95}, "film": {"formula": "MgPSe3", "space_group": "R-3", "lattice_lengths_A": [6.392, 6.392, 20.19], "face": "(0001)", "cells_in_the_ending": 1, "outer_planes_before_relaxing": "Se₃, P at 0.6 Å, Mg₂ at 1.7 Å, P at 2.8 Å", "on_the_relaxed_bare_face": "each element's outermost atom lies at a depth of 0.0 Å for Se, 0.6 Å for P and 1.7 Å for Mg", "note": "The lattice lengths are the unstrained crystal's, and the bare levels the strained film's.", "hse06_gap_eV": 3.0, "r2scan_rvv10_gap_without_spin_orbit_coupling_eV": 2.45, "spin_orbit_coupling_included": true, "bare_ionisation_energy_eV": 6.46, "bare_electron_affinity_eV": 3.46}, "fit": "4 cells of MgPSe₃(0001) on 5 of GaSb(110), with [1-210] along [001], in 132.0 Å² and 230 atoms; the film is strained by −2.4% and −4.4% in the plane and +2.4% along its normal", "values": {"valence_offset_eV": -1.97, "conduction_offset_eV": 0.42, "work_of_separation_J_per_m2": 0.19, "shortest_distance_across_A": 3.78, "interface_dipole_eV": -0.07, "alignment": "straddling (type I), with the lower conduction edge in GaSb and the higher valence edge in GaSb"}, "standard_errors": {}, "definitions": {"valence_offset_eV": "The film's valence edge less the substrate's.", "conduction_offset_eV": "The film's conduction edge less the substrate's.", "work_of_separation_J_per_m2": "The energy to part the interface into two relaxed slabs, with the film still strained.", "shortest_distance_across_A": "The shortest distance between an atom of the substrate and one of the film.", "interface_dipole_eV": "How far joining raises the film's levels against the substrate's, from where a common vacuum level puts them."}, "search": ["the learned potential PET-MAD, with D3's dispersion, relaxed 32 placings, and has a work of separation of 0.22 J/m² for this one", "GaSb ends, before relaxing and in one cell of its face, in GaSb, GaSb at 2.2 Å", "MgPSe₃ ends, before relaxing and in one cell of its face, in Se₃, P at 0.6 Å, Mg₂ at 1.7 Å, P at 2.8 Å"], "other_endings": [], "bonding": "shortest distance across 3.78 Å (Se–Sb, the film's atom first); contacts within 1.17 times their covalent radii and 0.7 Å of both atoms' shortest: none", "structure": {"cell_A": [[0.0, 6.11, 0.0], [-21.601, 0.0, 0.0], [0.0, 0.0, 56.0]], "symbols": "Ga Sb Ga Sb Ga Sb Ga Sb Ga Sb Ga Sb Ga Sb Ga Sb Ga Sb Ga Sb Ga Sb Ga Sb Ga Sb Ga Sb Ga Sb Ga Sb Ga Sb Ga Sb Ga Sb Ga Sb Ga Sb Ga Sb Ga Sb Ga Sb Ga Sb Ga Sb Ga Sb Ga Sb Ga Sb Ga Sb Ga Sb Ga Sb Ga Sb Ga Sb Ga Sb Ga Sb Ga Sb Ga Sb Ga Sb Ga Sb Ga Sb Ga Sb Ga Sb Ga Sb Ga Sb Ga Sb Ga Sb Ga Sb Ga Sb Ga Sb Ga Sb Ga Sb Ga Sb Ga Sb Ga Sb Se Se Se P Mg Mg P Se Se Se Se Se Se P Mg Mg P Se Se Se Se Se Se P Mg Mg P Se Se Se Se Se Se P Mg Mg P Se Se Se Se Se Se P Mg Mg P Se Se Se Se Se Se P Mg Mg P Se Se Se Se Se Se P Mg Mg P Se Se Se Se Se Se P Mg Mg P Se Se Se Se Se Se P Mg Mg P Se Se Se Se Se Se P Mg Mg P Se Se Se Se Se Se P Mg Mg P Se Se Se Se Se Se P Mg Mg P Se Se Se", "substrate_atoms": 110, "positions_from_the_learned_potential_A": [[-12.97, 0.46, 7.45], [-15.13, 1.74, 6.67], [-15.12, 3.03, 9.0], [-12.96, 4.57, 9.13], [-17.28, 0.01, 11.27], [-15.12, 1.55, 11.24], [-15.12, 3.05, 13.42], [-17.28, 4.58, 13.42], [-17.28, 0.0, 15.58], [-15.12, 1.53, 15.58], [-15.12, 3.05, 17.74], [-17.28, 4.58, 17.74], [-17.28, 0.0, 19.9], [-15.12, 1.53, 19.9], [-15.12, 3.05, 22.06], [-17.28, 4.58, 22.06], [-17.29, 0.01, 24.22], [-15.13, 1.54, 24.23], [-15.13, 3.0, 26.48], [-17.29, 4.55, 26.36], [-17.31, 0.44, 28.05], [-15.15, 1.71, 28.81], [-8.65, 0.46, 7.45], [-10.81, 1.74, 6.67], [-10.8, 3.03, 9.0], [-8.64, 4.57, 9.13], [-12.96, 0.01, 11.27], [-10.8, 1.55, 11.24], [-10.8, 3.05, 13.42], [-12.96, 4.58, 13.42], [-12.96, 0.0, 15.58], [-10.8, 1.53, 15.58], [-10.8, 3.05, 17.74], [-12.96, 4.58, 17.74], [-12.96, 0.0, 19.9], [-10.8, 1.53, 19.9], [-10.8, 3.05, 22.06], [-12.96, 4.58, 22.06], [-12.97, 0.0, 24.22], [-10.81, 1.54, 24.23], [-10.81, 3.01, 26.47], [-12.98, 4.55, 26.36], [-12.98, 0.43, 28.06], [-10.81, 1.71, 28.79], [-4.33, 0.46, 7.45], [-6.49, 1.74, 6.67], [-6.48, 3.03, 9.0], [-4.32, 4.57, 9.13], [-8.64, 0.01, 11.27], [-6.48, 1.55, 11.24], [-6.48, 3.05, 13.42], [-8.64, 4.58, 13.42], [-8.64, 0.0, 15.58], [-6.48, 1.53, 15.58], [-6.48, 3.05, 17.74], [-8.64, 4.58, 17.74], [-8.64, 0.0, 19.9], [-6.48, 1.53, 19.9], [-6.48, 3.05, 22.06], [-8.64, 4.58, 22.06], [-8.64, 0.0, 24.22], [-6.48, 1.54, 24.23], [-6.49, 3.0, 26.48], [-8.64, 4.55, 26.36], [-8.65, 0.43, 28.05], [-6.48, 1.71, 28.81], [-0.01, 0.46, 7.45], [-2.17, 1.74, 6.67], [-2.16, 3.03, 9.0], [-21.6, 4.57, 9.13], [-4.32, 0.01, 11.27], [-2.16, 1.55, 11.24], [-2.16, 3.05, 13.42], [-4.32, 4.58, 13.42], [-4.32, 0.0, 15.58], [-2.16, 1.53, 15.58], [-2.16, 3.05, 17.74], [-4.32, 4.58, 17.74], [-4.32, 0.0, 19.9], [-2.16, 1.53, 19.9], [-2.16, 3.05, 22.06], [-4.32, 4.58, 22.06], [-4.32, 0.01, 24.21], [-2.16, 1.55, 24.24], [-2.17, 3.0, 26.49], [-4.33, 4.55, 26.35], [-4.33, 0.43, 28.04], [-2.18, 1.72, 28.82], [-17.29, 0.46, 7.45], [-19.45, 1.74, 6.67], [-19.44, 3.03, 9.0], [-17.28, 4.57, 9.13], [-21.6, 0.01, 11.27], [-19.44, 1.55, 11.24], [-19.44, 3.05, 13.42], [0.0, 4.58, 13.42], [0.0, 0.0, 15.58], [-19.44, 1.53, 15.58], [-19.44, 3.05, 17.74], [0.0, 4.58, 17.74], [0.0, 0.0, 19.9], [-19.44, 1.53, 19.9], [-19.44, 3.05, 22.06], [0.0, 4.58, 22.06], [-0.0, 0.01, 24.21], [-19.45, 1.55, 24.24], [-19.45, 3.0, 26.49], [-0.01, 4.55, 26.35], [-0.03, 0.44, 28.04], [-19.47, 1.71, 28.82], [-10.99, 5.01, 49.33], [-14.61, 5.01, 49.33], [-12.8, 1.9, 49.33], [-12.8, 3.98, 48.7], [-11.0, 0.93, 47.58], [-14.6, 0.93, 47.58], [-12.8, 3.99, 46.47], [-14.61, 2.97, 45.83], [-10.99, 2.96, 45.83], [-12.79, 6.07, 45.83], [-12.78, 1.99, 42.49], [-11.0, 5.07, 42.49], [-9.2, 1.95, 42.49], [-14.59, 0.97, 41.86], [-12.79, 4.03, 40.75], [-10.99, 0.98, 40.73], [-9.19, 4.03, 39.63], [-11.01, 3.01, 38.99], [-12.79, 6.05, 38.99], [-14.58, 3.05, 38.99], [-9.15, 2.06, 35.69], [-12.79, 2.06, 35.7], [-10.97, 5.09, 35.71], [-10.97, 1.05, 35.06], [-9.17, 4.12, 33.98], [-12.78, 4.12, 33.99], [-10.98, 1.07, 32.83], [-12.78, 0.02, 32.18], [-9.18, 0.02, 32.18], [-10.98, 3.16, 32.24], [-5.59, 1.96, 49.33], [-9.21, 1.96, 49.33], [-7.4, 4.96, 49.33], [-7.4, 0.93, 48.7], [-5.6, 3.99, 47.58], [-9.2, 3.99, 47.58], [-7.4, 0.94, 46.47], [-9.21, 6.02, 45.83], [-5.59, 6.02, 45.83], [-7.39, 3.02, 45.83], [-7.38, 5.05, 42.49], [-5.6, 2.01, 42.49], [-3.8, 5.01, 42.49], [-9.19, 4.03, 41.86], [-7.39, 0.97, 40.75], [-5.59, 4.03, 40.73], [-3.79, 0.98, 39.63], [-5.61, 6.07, 38.99], [-7.39, 2.99, 38.99], [-9.18, 6.11, 38.99], [-3.74, 5.12, 35.61], [-7.35, 5.14, 35.66], [-5.56, 2.01, 35.62], [-5.56, 4.09, 35.0], [-3.77, 1.04, 33.86], [-7.37, 1.05, 33.91], [-5.6, 4.09, 32.77], [-7.44, 3.1, 32.18], [-3.8, 3.07, 32.09], [-5.58, 0.06, 32.12], [-0.18, 5.01, 49.33], [-3.81, 5.01, 49.33], [-2.0, 1.9, 49.33], [-2.0, 3.98, 48.7], [-0.2, 0.93, 47.58], [-3.8, 0.93, 47.58], [-2.0, 3.99, 46.47], [-3.81, 2.97, 45.83], [-0.19, 2.96, 45.83], [-1.99, 6.07, 45.83], [-1.98, 1.99, 42.49], [-0.2, 5.07, 42.49], [-20.0, 1.95, 42.49], [-3.79, 0.97, 41.86], [-1.99, 4.03, 40.75], [-0.19, 0.98, 40.73], [-19.99, 4.03, 39.63], [-0.21, 3.01, 38.99], [-1.99, 6.05, 38.99], [-3.78, 3.05, 38.99], [-19.97, 2.05, 35.61], [-1.99, 2.05, 35.6], [-0.17, 5.05, 35.6], [-0.17, 1.02, 34.97], [-19.97, 4.07, 33.87], [-1.97, 4.07, 33.86], [-0.17, 1.02, 32.75], [-1.98, 6.09, 32.12], [-19.96, 6.09, 32.12], [-0.16, 3.09, 32.1], [-16.39, 1.96, 49.33], [-20.01, 1.96, 49.33], [-18.2, 4.96, 49.33], [-18.2, 0.93, 48.7], [-16.4, 3.99, 47.58], [-20.0, 3.99, 47.58], [-18.2, 0.94, 46.47], [-20.01, 6.02, 45.83], [-16.39, 6.02, 45.83], [-18.19, 3.02, 45.83], [-18.18, 5.05, 42.49], [-16.4, 2.01, 42.49], [-14.6, 5.01, 42.49], [-19.99, 4.03, 41.86], [-18.19, 0.97, 40.75], [-16.39, 4.03, 40.73], [-14.59, 0.98, 39.63], [-16.41, 6.07, 38.99], [-18.19, 2.99, 38.99], [-19.98, 6.11, 38.99], [-14.59, 5.14, 35.68], [-18.21, 5.12, 35.62], [-16.39, 2.02, 35.64], [-16.38, 4.1, 35.02], [-14.57, 1.06, 33.92], [-18.17, 1.04, 33.88], [-16.35, 4.1, 32.8], [-18.14, 3.07, 32.11], [-14.51, 3.11, 32.21], [-16.36, 0.07, 32.14]], "relaxed_positions_A": [[-12.97, 0.46, 7.45], [-15.13, 1.74, 6.67], [-15.12, 3.03, 9.0], [-12.96, 4.57, 9.13], [-17.28, 0.01, 11.27], [-15.12, 1.55, 11.24], [-15.12, 3.05, 13.42], [-17.28, 4.58, 13.42], [-17.28, 0.0, 15.58], [-15.12, 1.53, 15.58], [-15.12, 3.05, 17.74], [-17.28, 4.58, 17.74], [-17.28, 0.0, 19.9], [-15.12, 1.53, 19.9], [-15.12, 3.05, 22.06], [-17.28, 4.58, 22.06], [-17.29, 0.01, 24.2], [-15.13, 1.54, 24.23], [-15.13, 3.01, 26.44], [-17.29, 4.55, 26.35], [-17.3, 0.43, 28.04], [-15.14, 1.72, 28.77], [-8.65, 0.46, 7.45], [-10.81, 1.74, 6.67], [-10.8, 3.03, 9.0], [-8.64, 4.57, 9.13], [-12.96, 0.01, 11.27], [-10.8, 1.55, 11.24], [-10.8, 3.05, 13.42], [-12.96, 4.58, 13.42], [-12.96, 0.0, 15.58], [-10.8, 1.53, 15.58], [-10.8, 3.05, 17.74], [-12.96, 4.58, 17.74], [-12.96, 0.0, 19.9], [-10.8, 1.53, 19.9], [-10.8, 3.05, 22.06], [-12.96, 4.58, 22.06], [-12.97, 0.01, 24.2], [-10.81, 1.54, 24.23], [-10.81, 3.01, 26.44], [-12.97, 4.54, 26.35], [-12.98, 0.43, 28.04], [-10.81, 1.72, 28.76], [-4.33, 0.46, 7.45], [-6.49, 1.74, 6.67], [-6.48, 3.03, 9.0], [-4.32, 4.57, 9.13], [-8.64, 0.01, 11.27], [-6.48, 1.55, 11.24], [-6.48, 3.05, 13.42], [-8.64, 4.58, 13.42], [-8.64, 0.0, 15.58], [-6.48, 1.53, 15.58], [-6.48, 3.05, 17.74], [-8.64, 4.58, 17.74], [-8.64, 0.0, 19.9], [-6.48, 1.53, 19.9], [-6.48, 3.05, 22.06], [-8.64, 4.58, 22.06], [-8.64, 0.01, 24.2], [-6.48, 1.54, 24.23], [-6.49, 3.01, 26.44], [-8.64, 4.54, 26.35], [-8.64, 0.43, 28.04], [-6.48, 1.72, 28.77], [-0.01, 0.46, 7.45], [-2.17, 1.74, 6.67], [-2.16, 3.03, 9.0], [-21.6, 4.57, 9.13], [-4.32, 0.01, 11.27], [-2.16, 1.55, 11.24], [-2.16, 3.05, 13.42], [-4.32, 4.58, 13.42], [-4.32, 0.0, 15.58], [-2.16, 1.53, 15.58], [-2.16, 3.05, 17.74], [-4.32, 4.58, 17.74], [-4.32, 0.0, 19.9], [-2.16, 1.53, 19.9], [-2.16, 3.05, 22.06], [-4.32, 4.58, 22.06], [-4.32, 0.01, 24.2], [-2.16, 1.54, 24.23], [-2.17, 3.01, 26.45], [-4.33, 4.55, 26.35], [-4.32, 0.43, 28.04], [-2.17, 1.74, 28.79], [-17.29, 0.46, 7.45], [-19.45, 1.74, 6.67], [-19.44, 3.03, 9.0], [-17.28, 4.57, 9.13], [-21.6, 0.01, 11.27], [-19.44, 1.55, 11.24], [-19.44, 3.05, 13.42], [0.0, 4.58, 13.42], [0.0, 0.0, 15.58], [-19.44, 1.53, 15.58], [-19.44, 3.05, 17.74], [0.0, 4.58, 17.74], [0.0, 0.0, 19.9], [-19.44, 1.53, 19.9], [-19.44, 3.05, 22.06], [0.0, 4.58, 22.06], [-0.0, 0.01, 24.2], [-19.45, 1.54, 24.23], [-19.45, 3.01, 26.45], [-0.01, 4.55, 26.36], [-0.02, 0.44, 28.05], [-19.46, 1.73, 28.79], [-10.97, 5.02, 49.38], [-14.6, 5.03, 49.38], [-12.78, 1.92, 49.37], [-12.78, 4.0, 48.74], [-10.98, 0.95, 47.62], [-14.59, 0.95, 47.62], [-12.79, 4.01, 46.51], [-14.6, 2.98, 45.87], [-10.97, 2.98, 45.87], [-12.78, 6.08, 45.87], [-12.76, 2.01, 42.54], [-10.98, 5.08, 42.54], [-9.18, 1.97, 42.53], [-14.58, 0.99, 41.9], [-12.78, 4.04, 40.79], [-10.98, 0.99, 40.77], [-9.18, 4.05, 39.67], [-10.99, 3.03, 39.03], [-12.77, 6.06, 39.03], [-14.57, 3.07, 39.03], [-9.14, 2.06, 35.71], [-12.79, 2.07, 35.72], [-10.98, 5.09, 35.73], [-10.97, 1.05, 35.08], [-9.17, 4.12, 34.0], [-12.78, 4.13, 34.0], [-10.98, 1.08, 32.85], [-12.78, 0.04, 32.2], [-9.17, 0.03, 32.2], [-10.98, 3.17, 32.27], [-5.57, 1.97, 49.38], [-9.2, 1.97, 49.38], [-7.38, 4.97, 49.37], [-7.38, 0.94, 48.74], [-5.58, 4.0, 47.62], [-9.19, 4.0, 47.62], [-7.38, 0.95, 46.51], [-9.2, 6.04, 45.87], [-5.57, 6.03, 45.87], [-7.38, 3.03, 45.87], [-7.36, 5.06, 42.54], [-5.58, 2.03, 42.54], [-3.78, 5.02, 42.53], [-9.18, 4.04, 41.9], [-7.38, 0.99, 40.79], [-5.58, 4.05, 40.77], [-3.78, 0.99, 39.67], [-5.59, 6.08, 39.03], [-7.37, 3.01, 39.03], [-9.17, 6.12, 39.03], [-3.73, 5.12, 35.64], [-7.35, 5.15, 35.69], [-5.56, 2.02, 35.65], [-5.56, 4.1, 35.03], [-3.77, 1.04, 33.88], [-7.38, 1.06, 33.92], [-5.59, 4.1, 32.8], [-7.44, 3.11, 32.21], [-3.8, 3.07, 32.11], [-5.58, 0.07, 32.14], [-0.17, 5.02, 49.38], [-3.8, 5.03, 49.38], [-1.98, 1.92, 49.37], [-1.98, 4.0, 48.74], [-0.18, 0.95, 47.62], [-3.79, 0.95, 47.62], [-1.98, 4.01, 46.51], [-3.8, 2.98, 45.87], [-0.17, 2.98, 45.87], [-1.98, 6.08, 45.87], [-1.96, 2.01, 42.54], [-0.18, 5.08, 42.54], [-19.98, 1.97, 42.53], [-3.78, 0.99, 41.9], [-1.98, 4.04, 40.79], [-0.18, 0.99, 40.77], [-19.98, 4.05, 39.67], [-0.19, 3.03, 39.03], [-1.97, 6.06, 39.03], [-3.77, 3.07, 39.03], [-19.96, 2.05, 35.64], [-1.98, 2.06, 35.63], [-0.18, 5.05, 35.63], [-0.17, 1.02, 35.0], [-19.97, 4.07, 33.89], [-1.98, 4.07, 33.87], [-0.17, 1.03, 32.76], [-1.98, 6.1, 32.14], [-19.96, 6.09, 32.14], [-0.16, 3.1, 32.13], [-16.37, 1.97, 49.38], [-20.0, 1.97, 49.38], [-18.18, 4.97, 49.37], [-18.19, 0.94, 48.74], [-16.38, 4.0, 47.62], [-19.99, 4.0, 47.62], [-18.19, 0.95, 46.51], [-20.0, 6.04, 45.87], [-16.38, 6.03, 45.87], [-18.18, 3.03, 45.87], [-18.16, 5.06, 42.54], [-16.38, 2.03, 42.54], [-14.58, 5.02, 42.53], [-19.98, 4.04, 41.9], [-18.18, 0.99, 40.79], [-16.38, 4.05, 40.77], [-14.58, 0.99, 39.67], [-16.39, 6.08, 39.03], [-18.17, 3.01, 39.03], [-19.97, 6.12, 39.03], [-14.58, 5.15, 35.71], [-18.21, 5.13, 35.65], [-16.39, 2.02, 35.66], [-16.39, 4.11, 35.05], [-14.57, 1.06, 33.94], [-18.17, 1.04, 33.88], [-16.35, 4.11, 32.82], [-18.15, 3.08, 32.13], [-14.52, 3.11, 32.23], [-16.36, 0.07, 32.16]], "largest_force_eV_per_A": 0.021}, "run_times": ["structure search with the learned potential PET-MAD and D3 (230 atoms): 295 s on 16 vCPUs (AMD EPYC).", "r²SCAN+rVV10 potentials and edges of a bulk crystal in our DFT code, 2 runs (2 to 10 atoms): 4 to 7 s each on 16 vCPUs (AMD EPYC).", "HSE06 band edges of a bulk crystal in our DFT code, 2 runs (2 to 10 atoms): 8 to 19 s each on 16 vCPUs (AMD EPYC, Intel Xeon).", "r²SCAN+rVV10 relaxation of a slab in our DFT code (230 atoms): 630 s on 60 vCPUs (Intel Xeon).", "r²SCAN+rVV10 single point of a slab in our DFT code (230 atoms): 257 s on 60 vCPUs (Intel Xeon).", "r²SCAN+rVV10 relaxation of a slab in our DFT code, 2 runs (110 to 120 atoms): 154 to 243 s each on 16 vCPUs (Intel Xeon).", "r²SCAN+rVV10 single point of a slab in our DFT code, 2 runs (110 to 120 atoms): 148 to 158 s each on 16 vCPUs (Intel Xeon)."]}